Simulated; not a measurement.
{"material": "P4/mbm YB₄(100) on P-3m1 CaZn₂As₂(0001)", "family": "metals on semiconductors and insulators", "design": {"substrate": "CaZn2As2", "film": "YB4", "fit": 1}, "method": "One abrupt interface between two stoichiometric slabs in vacuum, at 0 K, with the film strained to the substrate. Indices are on the axes of each space group's standard setting. Each crystal was relaxed beforehand in r²SCAN+rVV10 in VASP. The learned potential PET-MAD ranked its faces and endings, and with D3 chose the arrangement, and but for magnetic metals and some other magnets set the film's thinning and inner displacements and each slab's far face, which DFT holds as they are. r²SCAN+rVV10 in our DFT code (PAW, 480 eV, dipole correction) relaxed up to 6 Å on each side of the interface, and the same atoms of each slab alone, for up to three pairs of endings. The values are those of the pair with the highest work of separation less the cost of its two cuts, which is the potential's less what the bare slabs gain in DFT. Band edges are those of the unstrained bulk crystals in HSE06, plus any spin–orbit shift from r²SCAN in VASP, lined up by the atoms' potentials in each slab's middle, and followed to the interface along any field there.", "check_against_measurements": {"summary": "The barriers were compared with published measurements on 249 pairs, whatever face was measured and with a pair's two barriers related by its measured gap, and were 0.45 eV off for electrons and 0.53 for holes (root mean square), with the largest misses on wide gaps. Their differences between two substrates under one metal beat predicting none, though for electrons only narrowly without the gaps of over 5 eV, but those between two metals on one substrate didn't: they were 0.44 eV off against 0.38, though 70% of those measured at 0.2 eV or more had the right sign. The works were compared with those of 62 pairs, mostly from liquid drops on ceramics or glass and then raised by 28% (the median by which the solid metals' calculated surface energies exceed their liquids' measured surface tensions), and were 0.76 J/m² too high on average, most of all on nitrides, SiC and diamond, and their differences were worse than predicting none (1.04 against 0.54 J/m²). The dipole is unchecked. Where two metals' barriers were calculated to differ by 0.65 eV or more, the measured difference was typically a third of that, so a ranking of metals is the calculation's, and may not hold in real contacts. The 25 electron barriers that were calculated at 0.6 eV or less, with 1.5 eV or more for holes, were 0.5 eV too low on average. About a fifth of the library was added after this comparison: most of its magnets, ordered alloys and semimetals, every crystal of over 24 atoms, and those with Pr, Nd or a noble gas. Eleven electron barriers with those metals, seven of them Cr's, were then 0.77 eV off, or 0.43 without Cr on BN, which was 2.2 eV too low. Three more were stopped unfinished.", "properties": {"electron barrier": {"bar": "missed, with an error in a change of substrate of 0.63 eV, against a bar of 0.40 and 1.31 for predicting no change", "least_change_taken_as_resolved": "0.65 eV"}, "hole barrier": {"bar": "missed, with an error in a change of substrate of 0.80 eV, against a bar of 0.40 and 1.71 for predicting no change", "least_change_taken_as_resolved": "0.8 eV"}}, "failed": {"a barrier's change between two metals on one substrate": "an error of 0.44 eV, against a bar of 0.40 and 0.38 for predicting no change", "work of separation": "an error in a change of 1.04 J/m², against a bar of 0.45 and 0.54 for predicting no change"}}, "known_limit": "Against measurements of liquid metals on crystals with a gap, this method's works of separation did worse than predicting no change. They are those of ideal, clean faces, and can be many times the measured ones, above all on diamond, SiC and nitrides.", "warnings": ["Nothing tests how far the two crystals would react in time, or whether this interface could be grown. Other faces, endings or oxygen contents can give very different values."], "caution": "Some of these results are doubtful; see the notes after them.", "substrate": {"formula": "CaZn2As2", "space_group": "P-3m1", "lattice_lengths_A": [4.134, 4.134, 6.963], "face": "(0001)", "cells_in_the_ending": 1, "outer_planes_before_relaxing": "Zn, As at 0.8 Å, Ca at 2.6 Å", "on_the_relaxed_bare_face": "each element's outermost atom lies at a depth of 0.0 Å for Zn, 0.4 Å for As and 2.3 Å for Ca", "hse06_gap_eV": 1.21, "r2scan_rvv10_gap_without_spin_orbit_coupling_eV": 0.89, "spin_orbit_coupling_included": true, "bare_ionisation_energy_eV": 4.58, "bare_electron_affinity_eV": 3.36}, "film": {"formula": "YB4", "space_group": "P4/mbm", "lattice_lengths_A": [7.096, 7.096, 4.013], "face": "(100)", "cells_in_the_ending": 1, "outer_planes_before_relaxing": "YB, B at 0.7 Å, B₃ at 1.2 Å, B at 1.6 Å", "on_the_relaxed_bare_face": "each element's outermost atom lies at a depth of 0.0 Å for B and 0.0 Å for Y", "note": "The lattice lengths are the unstrained crystal's, and the bare levels the strained film's.", "bare_work_function_eV": 3.76}, "fit": "1 cell of YB₄(100) on 2 of CaZn₂As₂(0001), with [001] along [11-20], in 29.6 Å² and 80 atoms; the film is strained by +3.0% and +0.9% in the plane and −0.7% along its normal", "values": {"electron_barrier_eV": 0.21, "hole_barrier_eV": 1.01, "work_of_separation_J_per_m2": 2.05, "shortest_distance_across_A": 2.04, "interface_dipole_eV": 0.19}, "standard_errors": {"electron_barrier_eV": 0.2, "hole_barrier_eV": 0.2, "interface_dipole_eV": 0.2}, "definitions": {"electron_barrier_eV": "The substrate's conduction edge less the Fermi level.", "hole_barrier_eV": "The Fermi level less the substrate's valence edge.", "work_of_separation_J_per_m2": "The energy to part the interface into two relaxed slabs, with the film still strained.", "shortest_distance_across_A": "The shortest distance between an atom of the substrate and one of the film.", "interface_dipole_eV": "How far joining raises the film's levels against the substrate's, from where a common vacuum level puts them.", "standard_errors": "Rough allowances for tied endings, a field in a slab, charge in r²SCAN's bands or a semimetal's gap on the k-mesh. They aren't statistical, and leave out the method's own error."}, "search": ["the learned potential PET-MAD, with D3's dispersion, relaxed 32 placings, and has a work of separation of 2.18 J/m² for this one", "CaZn₂As₂ ends, before relaxing and in one cell of its face, in Zn, As at 0.8 Å, Ca at 2.6 Å", "YB₄ ends, before relaxing and in one cell of its face, in YB, B at 0.7 Å, B₃ at 1.2 Å, B at 1.6 Å"], "other_endings": [], "bonding": "shortest distance across 2.04 Å (B–Zn, the film's atom first); contacts within 1.17 times their covalent radii and 0.7 Å of both atoms' shortest: B–Zn 3.4 per nm² at 2.04 Å, B–As 3.4 per nm² at 2.15 Å, Y–Zn 3.4 per nm² at 3.19 Å, Y–As 3.4 per nm² at 3.38 Å", "structure": {"cell_A": [[4.134, 0.0, 0.0], [0.0, 7.16, 0.0], [0.0, 0.0, 53.76]], "symbols": "Zn As Ca As Zn Zn As Ca As Zn Zn As Ca As Zn Zn As Ca As Zn Zn As Ca As Zn Zn As Ca As Zn Zn As Ca As Zn Zn As Ca As Zn Y B B B B B B B B Y Y B B B B B B B B Y Y B B B B B B B B Y Y B B B B B B B B Y", "substrate_atoms": 40, "positions_from_the_learned_potential_A": [[2.07, 1.19, 6.7], [4.13, 2.39, 7.08], [0.0, 0.0, 9.02], [2.07, 1.19, 10.82], [0.0, 2.39, 11.59], [2.07, 1.19, 13.4], [0.0, 2.39, 14.17], [0.0, 0.0, 15.97], [2.07, 1.19, 17.78], [0.0, 2.39, 18.55], [2.07, 1.19, 20.36], [0.0, 2.39, 21.14], [0.0, 0.0, 22.94], [2.07, 1.19, 24.74], [0.0, 2.39, 25.51], [2.07, 1.19, 27.33], [4.13, 2.4, 28.12], [4.13, 0.01, 29.79], [2.07, 1.2, 31.51], [0.01, 1.56, 32.77], [0.0, 4.77, 6.7], [2.06, 5.97, 7.08], [2.07, 3.58, 9.02], [4.13, 4.77, 10.82], [2.07, 5.97, 11.59], [0.0, 4.77, 13.4], [2.07, 5.97, 14.17], [2.07, 3.58, 15.97], [0.0, 4.77, 17.78], [2.07, 5.97, 18.55], [0.0, 4.77, 20.36], [2.07, 5.97, 21.14], [2.07, 3.58, 22.94], [0.0, 4.77, 24.74], [2.07, 5.97, 25.51], [0.0, 4.77, 27.33], [2.06, 5.95, 28.13], [2.06, 3.58, 29.9], [4.12, 4.71, 32.04], [2.06, 6.09, 32.22], [2.09, 7.07, 47.01], [0.02, 1.68, 47.06], [0.02, 4.99, 46.24], [0.02, 3.32, 46.21], [2.93, 2.09, 45.89], [1.25, 2.1, 45.89], [0.02, 0.83, 45.5], [0.02, 6.3, 45.24], [0.02, 2.35, 44.6], [2.09, 4.32, 44.61], [2.09, 0.85, 43.58], [0.03, 5.95, 43.54], [0.03, 2.75, 42.93], [0.03, 4.44, 42.57], [1.26, 5.69, 42.32], [2.93, 5.69, 42.32], [0.03, 6.94, 42.04], [0.03, 1.48, 41.71], [0.02, 5.43, 41.07], [2.09, 3.4, 41.05], [2.09, 6.98, 40.06], [0.03, 1.85, 40.04], [0.03, 5.06, 39.4], [0.03, 3.37, 39.07], [2.93, 2.11, 38.8], [1.26, 2.11, 38.8], [0.02, 0.87, 38.53], [0.03, 6.32, 38.16], [0.03, 2.4, 37.59], [2.09, 4.41, 37.53], [2.08, 0.79, 36.52], [0.02, 5.94, 36.47], [0.02, 2.75, 35.92], [0.02, 4.44, 35.54], [1.26, 5.7, 35.21], [2.92, 5.7, 35.21], [0.02, 6.94, 34.96], [0.02, 1.5, 34.81], [0.02, 5.41, 34.05], [2.09, 3.29, 34.1]], "relaxed_positions_A": [[2.07, 1.19, 6.7], [4.13, 2.39, 7.08], [0.0, 0.0, 9.02], [2.07, 1.19, 10.82], [0.0, 2.39, 11.59], [2.07, 1.19, 13.4], [0.0, 2.39, 14.17], [0.0, 0.0, 15.97], [2.07, 1.19, 17.78], [0.0, 2.39, 18.55], [2.07, 1.19, 20.36], [0.0, 2.39, 21.14], [0.0, 0.0, 22.94], [2.07, 1.19, 24.74], [0.0, 2.39, 25.51], [2.07, 1.19, 27.33], [4.13, 2.39, 28.11], [4.14, -0.04, 29.84], [2.07, 1.12, 31.53], [0.01, 1.6, 32.72], [0.0, 4.77, 6.7], [2.06, 5.97, 7.08], [2.07, 3.58, 9.02], [4.13, 4.77, 10.82], [2.07, 5.97, 11.59], [0.0, 4.77, 13.4], [2.07, 5.97, 14.17], [2.07, 3.58, 15.97], [0.0, 4.77, 17.78], [2.07, 5.97, 18.55], [0.0, 4.77, 20.36], [2.07, 5.97, 21.14], [2.07, 3.58, 22.94], [0.0, 4.77, 24.74], [2.07, 5.97, 25.51], [0.0, 4.77, 27.33], [2.07, 5.94, 28.09], [2.06, 3.56, 29.95], [4.13, 4.65, 32.0], [2.06, 6.06, 32.41], [2.09, 7.11, 46.99], [0.02, 1.72, 47.03], [0.02, 5.04, 46.21], [0.02, 3.36, 46.19], [2.93, 2.14, 45.87], [1.25, 2.14, 45.87], [0.02, 0.88, 45.48], [0.02, 6.35, 45.21], [0.02, 2.39, 44.58], [2.09, 4.37, 44.59], [2.09, 0.89, 43.56], [0.02, 5.99, 43.52], [0.02, 2.79, 42.91], [0.02, 4.49, 42.55], [1.25, 5.74, 42.3], [2.92, 5.74, 42.3], [0.02, 6.99, 42.02], [0.03, 1.53, 41.69], [0.02, 5.48, 41.05], [2.09, 3.44, 41.03], [2.09, 7.03, 40.04], [0.02, 1.9, 40.02], [0.02, 5.11, 39.38], [0.02, 3.41, 39.05], [2.93, 2.15, 38.78], [1.25, 2.15, 38.78], [0.02, 0.91, 38.5], [0.02, 6.36, 38.14], [0.02, 2.45, 37.55], [2.09, 4.42, 37.49], [2.09, 0.84, 36.5], [0.02, 6.0, 36.43], [0.02, 2.81, 35.89], [0.02, 4.49, 35.49], [1.25, 5.76, 35.16], [2.92, 5.76, 35.17], [0.02, 7.02, 34.92], [0.02, 1.56, 34.77], [0.02, 5.45, 33.99], [2.08, 3.34, 34.08]], "largest_force_eV_per_A": 0.036}, "notes_on_the_results": {"warnings": ["The Fermi level has reached r²SCAN's own conduction band, whose carriers hold it back, so the barriers are less sure. The edges are read just behind the relaxed atoms."]}, "run_times": ["structure search with the learned potential PET-MAD and D3 (80 atoms): 188 s on 16 vCPUs (AMD EPYC).", "r²SCAN+rVV10 potentials and edges of a bulk crystal in our DFT code (5 atoms): 8 s on 16 vCPUs (Intel Xeon).", "HSE06 band edges of a bulk crystal in our DFT code (5 atoms): 12 s on 16 vCPUs (Intel Xeon).", "r²SCAN+rVV10 relaxation of a slab in our DFT code, 3 runs (40 to 80 atoms): 26 to 170 s each on 16 vCPUs (Intel Xeon).", "r²SCAN+rVV10 single point of a slab in our DFT code, 3 runs (40 to 80 atoms): 41 to 242 s each on 16 vCPUs (Intel Xeon)."]}